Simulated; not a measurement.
{"series": "Reactions of WHF5 in the gas: exchange at W–F", "what_changes": "the other molecule", "about": "These values are gathered from the members' own records, and the series may have further members that aren't given here. A pair of members is compared in the methods that have both. The methods disagree on it if two put it in opposite orders, each by more than any stated margin, and it's otherwise too close to tell if one is within that margin. Signs are counted likewise. A percentage is null where the mean size is within the margin. Agreement between methods doesn't show that they're right.", "quantities": [{"quantity": "the reaction's enthalpy at 298 K, in kJ/mol", "methods_and_checks": ["Single points in def2-TZVPD in PySCF, on ωB97X-D3(BJ) structures (or in a few cases ωB97X-V's) that the learned potential OrbMol-v2 proposed, with harmonic thermal terms. Each is one reaction of free molecules in the gas, which was listed by rule, and the pair may react faster in another way. Against measurements on small molecules, ωB97M-V missed three of our five marks. Its reaction enthalpies are off by 7 kJ/mol on average (8%) in 27 cases with no transition metal, which passed, and by 20 (24%) in 14 with one, which missed. Its 16 rates of abstraction are off threefold on average, which passed. Its 12 other rates are off twentyfold, and their changes between like cases by 106%, which missed. The worst are its only two of transition metals: Ti(NMe2)4 with NH3 is ten million times too slow, for no known reason, and Fe(CO)4 with H2, which changes spin, 20,000 times too fast. Its 20 activation energies are off by 7 kJ/mol (42%), which missed. In that order CCSD(T), which lacks that Ti case, is off by 6%, 16%, elevenfold, eightfold and 21%. Four more cases have no calculated rate. Nearly all the rates are of silanes and germanes, and none is of Mo, W, Ru, Rh or Ir, nor of an exchange between centres, a silylation, an addition to an oxo or a transfer of O."], "members": [{"member": "WHF5 + AlH3 → WH2F4 + AlH2F", "note": "Its own record has doubts.", "ωB97M-V": -99.8, "PW6B95-D3(BJ)": -99.1, "PBE0-D3(BJ)": -97.3, "r²SCAN-D4": -85.1}, {"member": "WHF5 + BH3 → WH2F4 + BH2F", "note": "Its own record has doubts.", "ωB97M-V": -61.6, "PW6B95-D3(BJ)": -64.5, "PBE0-D3(BJ)": -63.6, "r²SCAN-D4": -46.2}, {"member": "WHF5 + H2 → WH2F4 + HF", "ωB97M-V": 76.9, "PW6B95-D3(BJ)": 78.9, "PBE0-D3(BJ)": 71.8, "r²SCAN-D4": 99.8}, {"member": "WHF5 + SiH4 → WH2F4 + SiH3F", "ωB97M-V": -35.9, "PW6B95-D3(BJ)": -34.1, "PBE0-D3(BJ)": -31.9, "r²SCAN-D4": -18.0}], "agreement": {"margin": 4.0, "all methods": {"on_each_member's_sign": {"agree": 4, "disagree": 0}, "on_each_pair's_order": {"agree": 6, "disagree": 0}}, "PW6B95-D3(BJ) against ωB97M-V": {"on_each_member's_sign": {"agree": 4, "disagree": 0}, "on_each_pair's_order": {"agree": 6, "disagree": 0}, "mean_difference": 0.4, "mean_absolute_difference_as_percent_of_the_mean_size": 2.7, "mean_absolute_difference_in_changes_between_members_as_percent_of_their_mean_size": 2.8}, "PBE0-D3(BJ) against ωB97M-V": {"on_each_member's_sign": {"agree": 4, "disagree": 0}, "on_each_pair's_order": {"agree": 6, "disagree": 0}, "mean_difference": -0.15, "mean_absolute_difference_as_percent_of_the_mean_size": 5.0, "mean_absolute_difference_in_changes_between_members_as_percent_of_their_mean_size": 5.7}, "r²SCAN-D4 against ωB97M-V": {"on_each_member's_sign": {"agree": 4, "disagree": 0}, "on_each_pair's_order": {"agree": 6, "disagree": 0}, "mean_difference": 17.7, "mean_absolute_difference_as_percent_of_the_mean_size": 25.9, "mean_absolute_difference_in_changes_between_members_as_percent_of_their_mean_size": 4.9}}}, {"quantity": "the enthalpy of the fastest path's highest saddle over the free reactants at 298 K, in kJ/mol", "methods_and_checks": ["Single points in def2-TZVPD in PySCF, on ωB97X-D3(BJ) structures (or in a few cases ωB97X-V's) that the learned potential OrbMol-v2 proposed, with harmonic thermal terms. Each is one reaction of free molecules in the gas, which was listed by rule, and the pair may react faster in another way. Against measurements on small molecules, ωB97M-V missed three of our five marks. Its reaction enthalpies are off by 7 kJ/mol on average (8%) in 27 cases with no transition metal, which passed, and by 20 (24%) in 14 with one, which missed. Its 16 rates of abstraction are off threefold on average, which passed. Its 12 other rates are off twentyfold, and their changes between like cases by 106%, which missed. The worst are its only two of transition metals: Ti(NMe2)4 with NH3 is ten million times too slow, for no known reason, and Fe(CO)4 with H2, which changes spin, 20,000 times too fast. Its 20 activation energies are off by 7 kJ/mol (42%), which missed. In that order CCSD(T), which lacks that Ti case, is off by 6%, 16%, elevenfold, eightfold and 21%. Four more cases have no calculated rate. Nearly all the rates are of silanes and germanes, and none is of Mo, W, Ru, Rh or Ir, nor of an exchange between centres, a silylation, an addition to an oxo or a transfer of O."], "members": [{"member": "WHF5 + AlH3 → WH2F4 + AlH2F", "note": "Its own record has doubts.", "ωB97M-V": -153.7, "PW6B95-D3(BJ)": -159.5, "PBE0-D3(BJ)": -151.0, "r²SCAN-D4": -146.9}, {"member": "WHF5 + BH3 → WH2F4 + BH2F", "note": "Its own record has doubts.", "ωB97M-V": -53.8, "PW6B95-D3(BJ)": -61.9, "PBE0-D3(BJ)": -58.1, "r²SCAN-D4": -52.3}, {"member": "WHF5 + H2 → WH2F4 + HF", "ωB97M-V": 107.5, "PW6B95-D3(BJ)": 107.9, "PBE0-D3(BJ)": 95.8, "r²SCAN-D4": 102.6}, {"member": "WHF5 + SiH4 → WH2F4 + SiH3F", "ωB97M-V": 23.8, "PW6B95-D3(BJ)": 18.5, "PBE0-D3(BJ)": 20.5, "r²SCAN-D4": 24.8}], "agreement": {"margin": 4.0, "all methods": {"on_each_member's_sign": {"agree": 4, "disagree": 0}, "on_each_pair's_order": {"agree": 6, "disagree": 0}}, "PW6B95-D3(BJ) against ωB97M-V": {"on_each_member's_sign": {"agree": 4, "disagree": 0}, "on_each_pair's_order": {"agree": 6, "disagree": 0}, "mean_difference": -4.7, "mean_absolute_difference_as_percent_of_the_mean_size": 5.8, "mean_absolute_difference_in_changes_between_members_as_percent_of_their_mean_size": 3.0}, "PBE0-D3(BJ) against ωB97M-V": {"on_each_member's_sign": {"agree": 4, "disagree": 0}, "on_each_pair's_order": {"agree": 6, "disagree": 0}, "mean_difference": -4.15, "mean_absolute_difference_as_percent_of_the_mean_size": 6.5, "mean_absolute_difference_in_changes_between_members_as_percent_of_their_mean_size": 5.1}, "r²SCAN-D4 against ωB97M-V": {"on_each_member's_sign": {"agree": 4, "disagree": 0}, "on_each_pair's_order": {"agree": 6, "disagree": 0}, "mean_difference": 1.1, "mean_absolute_difference_as_percent_of_the_mean_size": 4.2, "mean_absolute_difference_in_changes_between_members_as_percent_of_their_mean_size": 4.1}}}]}